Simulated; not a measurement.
{"material": "Pm-3m ScPt₃(100) on I4/mcm CsN₃(110)", "family": "metals on semiconductors and insulators", "design": {"substrate": "CsN3", "film": "ScPt3", "fit": 1}, "method": "One abrupt interface between two stoichiometric slabs in vacuum, at 0 K, with the film strained to the substrate. Each crystal was relaxed beforehand in r²SCAN+rVV10 in VASP. The learned potential PET-MAD ranked its faces and endings, and with D3 chose the arrangement, and but for a ferromagnet set the film's thinning and inner displacements and each slab's far face, which DFT holds as they are. r²SCAN+rVV10 in our DFT code (PAW, 480 eV, dipole correction) relaxed up to 6 Å on each side of the interface, and the same atoms of each slab alone, for up to three pairs of endings. The values are those of the pair with the highest work of separation less what its two cuts cost in the potential. Band edges are those of the unstrained bulk crystals in HSE06, plus any spin–orbit shift from r²SCAN in VASP, lined up by the atoms' potentials in each slab's middle, and followed to the interface along any field there.", "check_against_measurements": {"summary": "The barriers were compared with published measurements on 249 pairs, whatever face was measured and with a pair's two barriers related by its measured gap, and were 0.45 eV off for electrons and 0.53 for holes (root mean square), with the largest misses on wide gaps. Their differences between two substrates under one metal beat predicting none, though for electrons only narrowly without the gaps of over 5 eV, but those between two metals on one substrate didn't: they were 0.44 eV off against 0.38, though 70% of those measured at 0.2 eV or more had the right sign. The works were compared with those of 62 pairs, mostly from liquid drops on ceramics or glass and then raised by 28% (the median by which the solid metals' calculated surface energies exceed their liquids' measured surface tensions), and were 0.76 J/m² too high on average, most of all on nitrides, SiC and diamond, and their differences were worse than predicting none (1.04 against 0.54 J/m²). The dipole is unchecked. Where two metals' barriers were calculated to differ by 0.65 eV or more, the measured difference was typically a third of that, so a ranking of metals is the calculation's, and may not hold in real contacts. The 25 electron barriers that were calculated at 0.6 eV or less, with 1.5 eV or more for holes, were 0.5 eV too low on average. About a fifth of the library was added after this comparison: most of its magnets, ordered alloys and semimetals, every crystal of over 24 atoms, and those with Pr, Nd or a noble gas. Eleven electron barriers with those metals, seven of them Cr's, were then 0.77 eV off, or 0.43 without Cr on BN, which was 2.2 eV too low. Three more were stopped unfinished.", "properties": {"electron barrier": {"bar": "missed, with an error in a change of substrate of 0.63 eV, against a bar of 0.40 and 1.31 for predicting no change", "least_change_taken_as_resolved": "0.65 eV"}, "hole barrier": {"bar": "missed, with an error in a change of substrate of 0.80 eV, against a bar of 0.40 and 1.71 for predicting no change", "least_change_taken_as_resolved": "0.8 eV"}}, "failed": {"a barrier's change between two metals on one substrate": "an error of 0.44 eV, against a bar of 0.40 and 0.38 for predicting no change", "work of separation": "an error in a change of 1.04 J/m², against a bar of 0.45 and 0.54 for predicting no change"}}, "warnings": ["Nothing tests whether the two crystals would react, or whether this interface could be grown. Other faces, endings or oxygen contents can give very different values."], "caution": "Some of these results are doubtful; see the notes after them.", "substrate": {"formula": "CsN3", "space_group": "I4/mcm", "lattice_lengths_A": [6.496, 6.496, 7.977], "face": "(110)", "cells_in_the_ending": 1, "outer_planes_before_relaxing": "Cs, N at 1.1 Å, N₄ at 2.3 Å", "hse06_gap_eV": 5.4, "spin_orbit_coupling_included": true, "bare_ionisation_energy_eV": 4.06, "bare_electron_affinity_eV": -1.35}, "film": {"formula": "ScPt3", "space_group": "Pm-3m", "lattice_lengths_A": [3.973, 3.973, 3.973], "face": "(100)", "cells_in_the_ending": 1, "outer_planes_before_relaxing": "ScPt, Pt₂ at 2.0 Å", "bare_work_function_eV": 4.6}, "fit": "9 cells of ScPt₃(100) on 4 of CsN₃(110), with [010] along [1-1-1], in 146.6 Å² and 236 atoms; the film is strained by +3.0% and +0.1% in the plane and −1.4% along its normal", "values": {"electron_barrier_eV": 4.14, "hole_barrier_eV": 1.26, "work_of_separation_J_per_m2": 0.3, "shortest_distance_across_A": 2.07, "interface_dipole_eV": 1.81}, "standard_errors": {}, "definitions": {"electron_barrier_eV": "The substrate's conduction edge less the Fermi level.", "hole_barrier_eV": "The Fermi level less the substrate's valence edge.", "work_of_separation_J_per_m2": "The energy to part the interface into two relaxed slabs, with the film still strained.", "shortest_distance_across_A": "The shortest distance between an atom of the substrate and one of the film.", "interface_dipole_eV": "How far joining raises the film's levels against the substrate's, from where a common vacuum level puts them."}, "search": ["the learned potential PET-MAD, with D3's dispersion, relaxed 32 placings of 2 pairs of endings, and has a work of separation of 0.30 J/m² for this one", "CsN₃ ends, before relaxing and in one cell of its face, in Cs, N at 1.1 Å, N₄ at 2.3 Å", "ScPt₃ ends, before relaxing and in one cell of its face, in ScPt, Pt₂ at 2.0 Å"], "other_endings": ["in the same DFT with ScPt₃ ending in Pt₂, ScPt at 2.0 Å, which ranks 0.03 J/m² behind: electron barrier 4.86 eV, hole barrier 0.54 eV, dipole +1.75 eV and work of separation 0.25 J/m²"], "bonding": "shortest distance across 2.07 Å (Sc–N, the film's atom first); contacts within 1.17 times their covalent radii and 0.7 Å of both atoms' shortest: Sc–N 0.7 per nm² at 2.07 Å, Pt–Cs 2.7 per nm² at 3.73–4.31 Å, Sc–Cs 3.4 per nm² at 3.73–4.29 Å", "structure": {"cell_A": [[-12.167, 0.0, 0.0], [-4.376, -12.047, 0.0], [0.0, 0.0, 44.8]], "symbols": "Cs N N N N N N Cs Cs N N N N N N Cs Cs N N N N N N Cs Cs N N N N N N Cs Cs N N N N N N Cs Cs N N N N N N Cs Cs N N N N N N Cs Cs N N N N N N Cs Cs N N N N N N Cs Cs N N N N N N Cs Cs N N N N N N Cs Cs N N N N N N Cs Cs N N N N N N Cs Cs N N N N N N Cs Cs N N N N N N Cs Cs N N N N N N Cs Pt Pt Sc Pt Pt Pt Sc Pt Pt Pt Sc Pt Pt Pt Sc Pt Pt Pt Sc Pt Pt Pt Sc Pt Pt Pt Sc Pt Pt Pt Sc Pt Pt Pt Sc Pt Pt Pt Sc Pt Pt Pt Sc Pt Pt Pt Sc Pt Pt Pt Sc Pt Pt Pt Sc Pt Pt Pt Sc Pt Pt Pt Sc Pt Pt Pt Sc Pt Pt Pt Sc Pt Pt Pt Sc Pt Pt Pt Sc Pt Pt Pt Sc Pt Pt Pt Sc Pt Pt Pt Sc Pt Pt Pt Sc Pt Pt Pt Sc Pt Pt Pt Sc Pt Pt Pt Sc Pt", "substrate_atoms": 128, "positions_from_the_learned_potential_A": [[-10.0, -4.54, 6.86], [-10.45, -1.54, 7.65], [-10.45, -1.53, 8.83], [-6.96, -4.51, 8.99], [-7.95, -3.88, 8.99], [-5.96, -5.14, 8.99], [-10.44, -1.51, 10.01], [-7.4, -1.5, 11.16], [-10.01, -4.51, 11.34], [-6.96, -4.52, 12.38], [-6.96, -4.52, 13.57], [-10.43, -1.51, 13.57], [-11.33, -0.73, 13.57], [-9.54, -2.28, 13.57], [-6.96, -4.52, 14.75], [-10.01, -4.52, 15.86], [-7.39, -1.51, 15.86], [-10.43, -1.51, 16.98], [-10.43, -1.51, 18.16], [-6.96, -4.52, 18.16], [-7.86, -3.74, 18.16], [-6.07, -5.29, 18.16], [-10.43, -1.51, 19.34], [-7.4, -1.44, 20.36], [-10.04, -4.52, 20.73], [-6.83, -4.51, 23.6], [-6.71, -4.47, 24.75], [-10.46, -1.46, 22.68], [-11.49, -0.9, 22.71], [-9.43, -2.02, 22.65], [-6.59, -4.43, 25.93], [-7.54, -1.26, 24.89], [-3.91, -4.54, 6.86], [-4.37, -1.54, 7.65], [-4.37, -1.53, 8.83], [-13.04, -4.51, 8.99], [-1.87, -3.88, 8.99], [-12.05, -5.14, 8.99], [-4.36, -1.51, 10.01], [-1.32, -1.5, 11.16], [-3.93, -4.51, 11.34], [-13.05, -4.52, 12.38], [-13.05, -4.52, 13.57], [-4.35, -1.51, 13.57], [-5.24, -0.73, 13.57], [-3.46, -2.28, 13.57], [-13.05, -4.52, 14.75], [-3.92, -4.52, 15.86], [-1.31, -1.51, 15.86], [-4.35, -1.51, 16.98], [-4.35, -1.51, 18.16], [-13.05, -4.52, 18.16], [-1.77, -3.74, 18.16], [-12.15, -5.29, 18.16], [-4.35, -1.51, 19.34], [-1.33, -1.5, 20.39], [-3.92, -4.55, 20.73], [-13.06, -4.51, 21.59], [-13.14, -4.56, 22.77], [-4.42, -1.52, 22.68], [-5.43, -0.91, 22.7], [-3.41, -2.12, 22.66], [-13.22, -4.61, 23.93], [-1.4, -1.61, 24.88], [-9.14, -10.57, 6.86], [-9.6, -7.56, 7.65], [-9.6, -7.55, 8.83], [-6.1, -10.53, 8.99], [-7.1, -9.91, 8.99], [-5.11, -11.16, 8.99], [-9.59, -7.54, 10.01], [-6.55, -7.52, 11.16], [-9.15, -10.54, 11.34], [-6.11, -10.54, 12.38], [-6.11, -10.54, 13.57], [-9.58, -7.53, 13.57], [-10.47, -6.75, 13.57], [-8.68, -8.31, 13.57], [-6.11, -10.54, 14.75], [-9.15, -10.54, 15.86], [-6.54, -7.53, 15.86], [-9.58, -7.53, 16.98], [-9.58, -7.53, 18.16], [-6.11, -10.54, 18.16], [-7.0, -9.76, 18.16], [-5.22, -11.32, 18.16], [-9.58, -7.53, 19.34], [-6.53, -7.59, 20.37], [-9.16, -10.53, 20.65], [-6.1, -10.53, 21.48], [-6.19, -10.63, 22.66], [-9.52, -7.53, 22.72], [-10.56, -6.98, 22.71], [-8.49, -8.09, 22.72], [-6.28, -10.74, 23.82], [-6.4, -7.84, 24.95], [-15.23, -10.57, 6.86], [-3.52, -7.56, 7.65], [-3.51, -7.55, 8.83], [-12.19, -10.53, 8.99], [-13.18, -9.91, 8.99], [-11.19, -11.16, 8.99], [-3.51, -7.54, 10.01], [-12.63, -7.52, 11.16], [-15.24, -10.54, 11.34], [-12.19, -10.54, 12.38], [-12.19, -10.54, 13.57], [-3.5, -7.53, 13.57], [-4.39, -6.75, 13.57], [-14.77, -8.31, 13.57], [-12.19, -10.54, 14.75], [-15.24, -10.54, 15.86], [-12.62, -7.53, 15.86], [-3.5, -7.53, 16.98], [-3.5, -7.53, 18.16], [-12.19, -10.54, 18.16], [-13.09, -9.76, 18.16], [-11.3, -11.32, 18.16], [-3.5, -7.53, 19.34], [-12.61, -7.53, 20.39], [-15.24, -10.55, 20.59], [-12.21, -10.56, 21.47], [-12.17, -10.49, 22.65], [-3.49, -7.61, 22.69], [-4.53, -7.05, 22.69], [-14.62, -8.16, 22.69], [-12.12, -10.42, 23.82], [-12.63, -7.55, 24.92], [-14.83, -10.4, 37.93], [-0.37, -0.36, 37.94], [-10.51, -0.36, 36.13], [-4.7, -10.4, 36.06], [-14.84, -10.4, 34.13], [-0.37, -0.36, 34.13], [-10.51, -0.36, 32.22], [-4.69, -10.4, 32.21], [-14.83, -10.4, 30.24], [-0.37, -0.35, 30.25], [-10.51, -0.34, 28.31], [-4.71, -10.39, 28.33], [-2.56, -6.38, 37.93], [-4.64, -8.39, 37.94], [-14.78, -8.39, 36.13], [-4.59, -6.38, 36.06], [-2.56, -6.38, 34.13], [-4.64, -8.39, 34.13], [-14.78, -8.39, 32.22], [-4.59, -6.37, 32.2], [-2.56, -6.38, 30.23], [-4.64, -8.39, 30.26], [-14.8, -8.41, 28.31], [-4.58, -6.43, 28.34], [-2.45, -2.37, 37.93], [-4.54, -4.37, 37.94], [-2.5, -4.37, 36.13], [-4.48, -2.37, 36.06], [-2.45, -2.37, 34.13], [-4.54, -4.37, 34.13], [-2.52, -4.38, 32.2], [-4.49, -2.38, 32.2], [-2.45, -2.37, 30.24], [-4.55, -4.37, 30.19], [-2.5, -4.38, 28.3], [-4.45, -2.33, 28.33], [-6.72, -10.4, 37.93], [-4.43, -0.36, 37.94], [-2.4, -0.36, 36.13], [-8.75, -10.4, 36.06], [-6.72, -10.4, 34.13], [-4.43, -0.36, 34.13], [-2.4, -0.37, 32.23], [-8.76, -10.4, 32.22], [-6.72, -10.4, 30.28], [-4.43, -0.35, 30.26], [-2.42, -0.34, 28.34], [-8.74, -10.39, 28.34], [-6.62, -6.38, 37.93], [-8.7, -8.39, 37.94], [-6.67, -8.39, 36.13], [-8.65, -6.38, 36.06], [-6.62, -6.38, 34.13], [-8.7, -8.39, 34.13], [-6.67, -8.37, 32.22], [-8.64, -6.37, 32.2], [-6.61, -6.35, 30.22], [-8.71, -8.39, 30.27], [-6.68, -8.42, 28.39], [-8.65, -6.42, 28.34], [-6.51, -2.37, 37.93], [-8.59, -4.37, 37.94], [-6.56, -4.37, 36.13], [-8.54, -2.37, 36.06], [-6.51, -2.37, 34.13], [-8.59, -4.37, 34.13], [-6.56, -4.37, 32.21], [-8.54, -2.37, 32.2], [-6.51, -2.39, 30.2], [-8.58, -4.37, 30.19], [-6.55, -4.37, 28.01], [-8.55, -2.33, 28.34], [-10.78, -10.4, 37.93], [-8.49, -0.36, 37.94], [-6.45, -0.36, 36.13], [-12.81, -10.4, 36.06], [-10.78, -10.4, 34.13], [-8.49, -0.36, 34.13], [-6.46, -0.38, 32.21], [-12.81, -10.4, 32.21], [-10.78, -10.39, 30.26], [-8.49, -0.35, 30.24], [-6.43, -0.32, 28.35], [-12.8, -10.39, 28.32], [-10.67, -6.38, 37.93], [-12.75, -8.39, 37.94], [-10.72, -8.39, 36.13], [-12.7, -6.38, 36.06], [-10.67, -6.38, 34.13], [-12.75, -8.39, 34.13], [-10.74, -8.38, 32.23], [-12.7, -6.38, 32.2], [-10.67, -6.38, 30.24], [-12.76, -8.39, 30.24], [-10.71, -8.4, 28.32], [-12.7, -6.39, 28.35], [-10.57, -2.37, 37.93], [-12.65, -4.37, 37.94], [-10.62, -4.37, 36.13], [-12.59, -2.37, 36.06], [-10.57, -2.37, 34.13], [-12.65, -4.37, 34.13], [-10.61, -4.37, 32.2], [-12.59, -2.37, 32.2], [-10.57, -2.37, 30.23], [-12.65, -4.37, 30.23], [-10.63, -4.38, 28.29], [-12.6, -2.36, 28.35]], "relaxed_positions_A": [[-10.0, -4.54, 6.86], [-10.45, -1.54, 7.65], [-10.45, -1.53, 8.83], [-6.96, -4.51, 8.99], [-7.95, -3.88, 8.99], [-5.96, -5.14, 8.99], [-10.44, -1.51, 10.01], [-7.4, -1.5, 11.16], [-10.01, -4.51, 11.34], [-6.96, -4.52, 12.38], [-6.96, -4.52, 13.57], [-10.43, -1.51, 13.57], [-11.33, -0.73, 13.57], [-9.54, -2.28, 13.57], [-6.96, -4.52, 14.75], [-10.01, -4.52, 15.86], [-7.39, -1.51, 15.86], [-10.43, -1.51, 16.98], [-10.43, -1.51, 18.16], [-6.96, -4.52, 18.16], [-7.86, -3.74, 18.16], [-6.07, -5.29, 18.16], [-10.43, -1.51, 19.34], [-7.41, -1.44, 20.33], [-10.08, -4.52, 20.57], [-6.75, -4.47, 23.69], [-6.67, -4.45, 24.84], [-10.41, -1.55, 22.63], [-11.39, -0.9, 22.66], [-9.42, -2.19, 22.61], [-6.6, -4.43, 26.03], [-7.56, -1.23, 24.76], [-3.91, -4.54, 6.86], [-4.37, -1.54, 7.65], [-4.37, -1.53, 8.83], [-13.04, -4.51, 8.99], [-1.87, -3.88, 8.99], [-12.05, -5.14, 8.99], [-4.36, -1.51, 10.01], [-1.32, -1.5, 11.16], [-3.93, -4.51, 11.34], [-13.05, -4.52, 12.38], [-13.05, -4.52, 13.57], [-4.35, -1.51, 13.57], [-5.24, -0.73, 13.57], [-3.46, -2.28, 13.57], [-13.05, -4.52, 14.75], [-3.92, -4.52, 15.86], [-1.31, -1.51, 15.86], [-4.35, -1.51, 16.98], [-4.35, -1.51, 18.16], [-13.05, -4.52, 18.16], [-1.77, -3.74, 18.16], [-12.15, -5.29, 18.16], [-4.35, -1.51, 19.34], [-1.32, -1.49, 20.36], [-3.88, -4.53, 20.62], [-13.06, -4.51, 21.55], [-13.13, -4.55, 22.73], [-4.41, -1.54, 22.66], [-5.42, -0.93, 22.67], [-3.4, -2.14, 22.64], [-13.21, -4.58, 23.9], [-1.3, -1.63, 24.76], [-9.14, -10.57, 6.86], [-9.6, -7.56, 7.65], [-9.6, -7.55, 8.83], [-6.1, -10.53, 8.99], [-7.1, -9.91, 8.99], [-5.11, -11.16, 8.99], [-9.59, -7.54, 10.01], [-6.55, -7.52, 11.16], [-9.15, -10.54, 11.34], [-6.11, -10.54, 12.38], [-6.11, -10.54, 13.57], [-9.58, -7.53, 13.57], [-10.47, -6.75, 13.57], [-8.68, -8.31, 13.57], [-6.11, -10.54, 14.75], [-9.15, -10.54, 15.86], [-6.54, -7.53, 15.86], [-9.58, -7.53, 16.98], [-9.58, -7.53, 18.16], [-6.11, -10.54, 18.16], [-7.0, -9.76, 18.16], [-5.22, -11.32, 18.16], [-9.58, -7.53, 19.34], [-6.52, -7.6, 20.32], [-9.16, -10.54, 20.63], [-6.1, -10.53, 21.54], [-6.18, -10.65, 22.71], [-9.55, -7.48, 22.65], [-10.56, -6.87, 22.66], [-8.54, -8.08, 22.64], [-6.26, -10.76, 23.88], [-6.44, -7.84, 24.75], [-15.23, -10.57, 6.86], [-3.52, -7.56, 7.65], [-3.51, -7.55, 8.83], [-12.19, -10.53, 8.99], [-13.18, -9.91, 8.99], [-11.19, -11.16, 8.99], [-3.51, -7.54, 10.01], [-12.63, -7.52, 11.16], [-15.24, -10.54, 11.34], [-12.19, -10.54, 12.38], [-12.19, -10.54, 13.57], [-3.5, -7.53, 13.57], [-4.39, -6.75, 13.57], [-14.77, -8.31, 13.57], [-12.19, -10.54, 14.75], [-15.24, -10.54, 15.86], [-12.62, -7.53, 15.86], [-3.5, -7.53, 16.98], [-3.5, -7.53, 18.16], [-12.19, -10.54, 18.16], [-13.09, -9.76, 18.16], [-11.3, -11.32, 18.16], [-3.5, -7.53, 19.34], [-12.62, -7.55, 20.36], [-15.24, -10.54, 20.58], [-12.21, -10.56, 21.52], [-12.16, -10.46, 22.7], [-3.52, -7.53, 22.65], [-4.53, -6.93, 22.63], [-14.68, -8.14, 22.66], [-12.1, -10.36, 23.87], [-12.63, -7.46, 24.79], [-14.83, -10.4, 37.94], [-0.37, -0.36, 37.94], [-10.51, -0.36, 36.13], [-4.7, -10.4, 36.07], [-14.83, -10.4, 34.14], [-0.37, -0.36, 34.14], [-10.51, -0.37, 32.21], [-4.69, -10.4, 32.22], [-14.84, -10.4, 30.27], [-0.37, -0.36, 30.26], [-10.52, -0.34, 28.36], [-4.71, -10.39, 28.37], [-2.56, -6.38, 37.94], [-4.64, -8.39, 37.94], [-14.78, -8.39, 36.13], [-4.59, -6.38, 36.07], [-2.56, -6.38, 34.14], [-4.64, -8.39, 34.14], [-14.78, -8.39, 32.21], [-4.59, -6.37, 32.2], [-2.56, -6.38, 30.25], [-4.64, -8.4, 30.28], [-14.79, -8.42, 28.37], [-4.57, -6.44, 28.37], [-2.45, -2.37, 37.94], [-4.54, -4.38, 37.94], [-2.5, -4.37, 36.13], [-4.48, -2.37, 36.07], [-2.45, -2.37, 34.14], [-4.54, -4.38, 34.14], [-2.52, -4.38, 32.19], [-4.49, -2.38, 32.2], [-2.45, -2.37, 30.26], [-4.54, -4.38, 30.21], [-2.51, -4.38, 28.34], [-4.45, -2.32, 28.36], [-6.72, -10.4, 37.94], [-4.43, -0.36, 37.94], [-2.4, -0.36, 36.13], [-8.75, -10.4, 36.07], [-6.72, -10.4, 34.14], [-4.43, -0.36, 34.14], [-2.4, -0.37, 32.22], [-8.75, -10.4, 32.22], [-6.72, -10.41, 30.29], [-4.42, -0.36, 30.28], [-2.41, -0.34, 28.39], [-8.75, -10.39, 28.38], [-6.62, -6.38, 37.94], [-8.7, -8.39, 37.94], [-6.67, -8.39, 36.13], [-8.64, -6.38, 36.07], [-6.62, -6.38, 34.14], [-8.7, -8.39, 34.14], [-6.67, -8.37, 32.21], [-8.64, -6.37, 32.2], [-6.61, -6.35, 30.23], [-8.7, -8.4, 30.29], [-6.68, -8.41, 28.43], [-8.67, -6.44, 28.37], [-6.51, -2.37, 37.94], [-8.59, -4.38, 37.94], [-6.56, -4.37, 36.13], [-8.54, -2.37, 36.07], [-6.51, -2.37, 34.14], [-8.59, -4.38, 34.14], [-6.56, -4.37, 32.18], [-8.53, -2.38, 32.19], [-6.51, -2.39, 30.22], [-8.58, -4.37, 30.2], [-6.56, -4.38, 28.1], [-8.56, -2.31, 28.36], [-10.78, -10.4, 37.94], [-8.48, -0.36, 37.94], [-6.45, -0.36, 36.13], [-12.81, -10.4, 36.07], [-10.78, -10.4, 34.14], [-8.48, -0.36, 34.14], [-6.46, -0.38, 32.2], [-12.81, -10.4, 32.21], [-10.78, -10.4, 30.28], [-8.49, -0.36, 30.27], [-6.44, -0.34, 28.41], [-12.8, -10.4, 28.36], [-10.67, -6.38, 37.94], [-12.75, -8.39, 37.94], [-10.72, -8.39, 36.13], [-12.7, -6.38, 36.07], [-10.67, -6.38, 34.14], [-12.75, -8.39, 34.14], [-10.73, -8.38, 32.22], [-12.7, -6.38, 32.2], [-10.67, -6.38, 30.26], [-12.76, -8.4, 30.26], [-10.72, -8.41, 28.38], [-12.7, -6.4, 28.37], [-10.57, -2.37, 37.94], [-12.65, -4.38, 37.94], [-10.62, -4.37, 36.13], [-12.59, -2.37, 36.07], [-10.57, -2.37, 34.14], [-12.65, -4.38, 34.14], [-10.61, -4.37, 32.19], [-12.59, -2.37, 32.2], [-10.57, -2.37, 30.25], [-12.65, -4.38, 30.24], [-10.63, -4.38, 28.34], [-12.6, -2.35, 28.36]], "largest_force_eV_per_A": 0.041}, "notes_on_the_results": {"known_limit": "An outer plane is only partly filled on CsN₃(110) (which keeps Cs of a plane of Cs₂). Such a face's bare levels may be far from a real surface's, and so may the line-up where the crystals hardly bond. Against measurements of liquid metals on crystals with a gap, this method's works of separation did worse than predicting no change. They are those of ideal, clean faces, and can be many times the measured ones, above all on diamond, SiC and nitrides. Where a line on other endings gives only their values, their warnings weren't printed. Such an ending may have a field, charge in its bands, next to no gap or rearranged atoms, as about half of those in a test of junctions did. Our DFT code often warns that a k-mesh, which is shifted off Γ, lacks the crystal's symmetry. For 107 bulk crystals with that warning, the HSE06 gaps were within 0.1 eV of VASP's. Its effect on the slabs is untested.", "warnings": ["The interface has rearranged, moving an atom of N in CsN₃ by 2.1 Å. The work includes that, and another search could end elsewhere."]}, "run_times": ["structure search with the learned potential PET-MAD and D3 (236 atoms): 720 s on 16 vCPUs (AMD EPYC).", "r²SCAN+rVV10 potentials and edges of a bulk crystal in our DFT code (8 atoms): 6 s on 16 vCPUs (AMD EPYC).", "HSE06 band edges of a bulk crystal in our DFT code (8 atoms): 7 s on 16 vCPUs (AMD EPYC).", "r²SCAN+rVV10 relaxation of a slab in our DFT code, 5 runs (108 to 236 atoms): 82 to 1,186 s each on 16 vCPUs (AMD EPYC, Intel Xeon).", "r²SCAN+rVV10 single point of a slab in our DFT code, 2 runs (236 atoms): 480 to 807 s each on 60 vCPUs (AMD EPYC).", "r²SCAN+rVV10 single point of a slab in our DFT code, 3 runs (108 to 128 atoms): 96 to 220 s each on 16 vCPUs (AMD EPYC)."]}